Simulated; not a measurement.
{"series": "Paramagnetic pairs with Se on a site of P in zinc-blende InP, at the charge +1", "what_changes": "its partner (a small v is a vacancy)", "about": "These values are gathered from the members' own records, and the series may have further members that aren't given here. A pair of members is compared in the methods that have both. The methods disagree on it if two put it in opposite orders, each by more than any stated margin, and it's otherwise too close to tell if one is within that margin. Signs are counted likewise. A percentage is null where the mean size is within the margin. Agreement between methods doesn't show that they're right.", "quantities": [{"quantity": "the principal hyperfine coupling of ¹¹⁵In, for the shell and along the axis where it's largest in HSE06, in MHz", "methods_and_checks": ["These are calculated by DFT in VASP, in HSE06, a dielectric-dependent PBE0, r²SCAN and PBEsol, all at HSE06's static structure, with no spin–orbit coupling. Even in the hybrids, a small isotropic part can be off by tens of per cent or more for that reason, as each record's tests on radicals show. Each cell has one k-point. For the same spin density a coupling goes as 1/S. Against measured couplings, HSE06's median error in size was 7% for nuclei other than transition-metal guests' own, which passed our check, and 39% for those, which missed it: d³ and d⁵ ions were too small, and the d⁷ and d⁸ ions of Co, Ni and Cu too large."], "members": [{"member": "O_P, S = 1/2", "note": "never the lowest charge", "HSE06": 1857.0, "DD-PBE0": 1708.0, "r²SCAN": 1877.0, "PBEsol": 1492.0}, {"member": "v_P, S = 1/2", "note": "never the lowest charge. In PBEsol this coupling differs between the one k-point and a mesh by 12% of the larger.", "HSE06": 1640.0, "DD-PBE0": 1587.0, "r²SCAN": 1666.0, "PBEsol": 1523.0}], "agreement": {"margin": 1.0, "all methods": {"on_each_member's_sign": {"agree": 2, "disagree": 0}, "on_each_pair's_order": {"agree": 0, "disagree": 1}}, "DD-PBE0 against HSE06": {"on_each_member's_sign": {"agree": 2, "disagree": 0}, "on_each_pair's_order": {"agree": 1, "disagree": 0}, "mean_difference": -101.0, "mean_absolute_difference_as_percent_of_the_mean_size": 5.8, "mean_absolute_difference_in_changes_between_members_as_percent_of_their_mean_size": 44.2}, "r²SCAN against HSE06": {"on_each_member's_sign": {"agree": 2, "disagree": 0}, "on_each_pair's_order": {"agree": 1, "disagree": 0}, "mean_difference": 23.0, "mean_absolute_difference_as_percent_of_the_mean_size": 1.3, "mean_absolute_difference_in_changes_between_members_as_percent_of_their_mean_size": 2.8}, "PBEsol against HSE06": {"on_each_member's_sign": {"agree": 2, "disagree": 0}, "on_each_pair's_order": {"agree": 0, "disagree": 1}, "mean_difference": -241.0, "mean_absolute_difference_as_percent_of_the_mean_size": 13.8, "mean_absolute_difference_in_changes_between_members_as_percent_of_their_mean_size": 114.3}}}, {"quantity": "the principal hyperfine coupling of ³¹P, for the shell and along the axis where it's largest in HSE06, in MHz", "methods_and_checks": ["These are calculated by DFT in VASP, in HSE06, a dielectric-dependent PBE0, r²SCAN and PBEsol, all at HSE06's static structure, with no spin–orbit coupling. Even in the hybrids, a small isotropic part can be off by tens of per cent or more for that reason, as each record's tests on radicals show. Each cell has one k-point. For the same spin density a coupling goes as 1/S. Against measured couplings, HSE06's median error in size was 7% for nuclei other than transition-metal guests' own, which passed our check, and 39% for those, which missed it: d³ and d⁵ ions were too small, and the d⁷ and d⁸ ions of Co, Ni and Cu too large."], "members": [{"member": "O_P, S = 1/2", "note": "never the lowest charge", "HSE06": 127.0, "DD-PBE0": 117.0, "r²SCAN": 129.0}, {"member": "v_P, S = 1/2", "note": "never the lowest charge", "HSE06": 175.0, "DD-PBE0": 170.0, "r²SCAN": 184.0, "PBEsol": 166.0}]}]}